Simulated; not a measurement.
{"series": "Competing phases: a (001) superlattice of anatase TiO₂ and another oxide, with 3 and 1 planes of cations in turn, stress-free", "what_changes": "that oxide", "about": "These values are gathered from the members' own records, and the series may have further members that aren't given here. A pair of members is compared in the methods that have both. The methods disagree on it if two put it in opposite orders, each by more than any stated margin, and it's otherwise too close to tell if one is within that margin. Signs are counted likewise. A percentage is null where the mean size is within the margin. Agreement between methods doesn't show that they're right.", "quantities": [{"quantity": "its energy over the compounds into which it could split, in meV per formula unit", "methods_and_checks": ["DFT in VASP at 0 K, in small ordered cells, from structures that the learned potential PET-MAD proposed. Each functional has its own relaxations, but for HSE06, which is on the r²SCAN+rVV10 structures. For such cells it has no check against measurements."], "members": [{"member": "GeO₂", "r²SCAN+rVV10": 109.9, "PBEsol": 81.9, "LDA": 97.5, "HSE06": 87.4}, {"member": "SnO₂", "r²SCAN+rVV10": 141.3, "PBEsol": 117.4, "LDA": 133.0, "HSE06": 116.0}], "agreement": {"margin": 1.5, "all methods": {"on_each_member's_sign": {"agree": 2, "disagree": 0}, "on_each_pair's_order": {"agree": 1, "disagree": 0}}, "PBEsol against r²SCAN+rVV10": {"on_each_member's_sign": {"agree": 2, "disagree": 0}, "on_each_pair's_order": {"agree": 1, "disagree": 0}, "mean_difference": -26.0, "mean_absolute_difference_as_percent_of_the_mean_size": 20.7, "mean_absolute_difference_in_changes_between_members_as_percent_of_their_mean_size": 13.1}, "LDA against r²SCAN+rVV10": {"on_each_member's_sign": {"agree": 2, "disagree": 0}, "on_each_pair's_order": {"agree": 1, "disagree": 0}, "mean_difference": -10.4, "mean_absolute_difference_as_percent_of_the_mean_size": 8.2, "mean_absolute_difference_in_changes_between_members_as_percent_of_their_mean_size": 13.1}, "HSE06 against r²SCAN+rVV10": {"on_each_member's_sign": {"agree": 2, "disagree": 0}, "on_each_pair's_order": {"agree": 1, "disagree": 0}, "mean_difference": -23.9, "mean_absolute_difference_as_percent_of_the_mean_size": 19.0, "mean_absolute_difference_in_changes_between_members_as_percent_of_their_mean_size": 8.9}}}]}